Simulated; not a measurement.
{"formula": "Sr2Ca3As4", "space_group": "P2_1/c", "property": "Bader charges", "method": {"name": "r²SCAN+rVV10, with Bader's analysis of the density", "program": "our DFT code", "known_error": "In our tests on over 100 crystals, our DFT code's and VASP's mean charges of an element differed by 0.01 e in the median, and by about 0.3 e at most, in perchlorates, where our DFT code's match a calculation with all the electrons."}, "notes": ["Sites are numbered by element in the order of the structure's list, and are given only where an element's atoms differ by 0.05 e or more.", "A Bader charge is not an oxidation state: in a salt it's usually smaller, and in an alloy it also counts how the atoms share the space.", "Our own script averages the atoms' charges, and gives any maximum of the density on a bond between two like atoms of a non-metal or metalloid to those atoms."], "caution": "The crystal's structure or ground state is in some doubt; see the notes after the results.", "structure": {"cell": {"a": 8.422, "b": 7.887, "c": 7.839, "beta": 113.66}, "sites": [["Sr", "4e", 0.3115, 0.1815, 0.451], ["Ca", "2a", 0, 0, 0], ["Ca", "4e", 0.2819, 0.6516, 0.2846], ["As", "4e", 0.0042, 0.1145, 0.6151], ["As", "4e", 0.3969, 0.5381, 0.6763]], "relaxed_in": "r²SCAN+rVV10", "starting_structure": "a guess, made by putting other elements into another crystal's structure, and relaxing or resizing it with learned potentials"}, "values": {"mean_charges_e": {"Sr": 1.38, "Ca": 1.39, "As": -1.73}, "charges_of_unlike_sites_e": {"As1": -1.44, "As2": -2.03}, "mean_basin_volumes_Å3": {"Sr": 20.1, "Ca": 14.7, "As": 38.6}}, "ground_state": {"method": "r²SCAN+rVV10", "program": "our DFT code", "energy_above_hull_meV_per_atom": 0, "magnetic_order": "none"}, "notes_on_the_results": {"notes": ["The remaining notes are on the crystal's structure and ground state.", "At its size, the gap in r²SCAN+rVV10 is typically 20 to 40% too narrow, by our tests, and can be under half the real one."]}, "run_times": {"this_property": ["Our DFT code, r²SCAN+rVV10 single point with Bader charges (18 atoms, 90 k-points): 19 s on 16 vCPUs (AMD EPYC)."]}}